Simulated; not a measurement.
{"series": "Adsorption of TiCl4 on F-ended (0001) faces of semiconductors", "what_changes": "the compound", "about": "These values are gathered from the members' own records, and the series may have further members that aren't given here. A pair of members is compared in the methods that have both. The methods disagree on it if two put it in opposite orders, each by more than any stated margin, and it's otherwise too close to tell if one is within that margin. Signs are counted likewise. A percentage is null where the mean size is within the margin. Agreement between methods doesn't show that they're right.", "quantities": [{"quantity": "adsorption energy, in eV", "methods_and_checks": ["Plane-wave PAW DFT, with one adsorbate in a periodic slab's cell. A learned potential proposed the poses, r²SCAN+rVV10 relaxed the best, and the other functionals took its lowest structure, which they relaxed again on metals and left as it was elsewhere, so another form may be lower in them. Each value is for the lowest structure found in which the adsorbate stays whole, counted from the clean slab and the free adsorbate, and is negative for binding. A member that reacted in every start, or in effect in its lowest structure, is missing. Reactions weren't searched for and no barrier was calculated, so a member with no remark on a lower product may be only metastable too. Members can also differ in their cell, as each one's coverage shows, and unlike surfaces in their slab's thickness and in how fully they're ended."], "members": [{"member": "AlN(0001), with three F for every four top Al atoms", "note": "1.0 per nm²; Ti bonded to the surface's F at 2.01 Å, with 5 Al–F bonds of the slab opened; its class is unchecked against measurements", "r²SCAN+rVV10": -2.82, "rev-vdW-DF2": -2.27, "RPBE-D3": -2.3, "HSE06-D3": -3.01, "ωB97M-V": -2.68}, {"member": "GaN(0001), with three F for every four top Ga atoms", "note": "1.0 per nm²; Ti bonded to the surface's F at 1.98 Å, with 1 Ti–Cl bond much stretched, with 6 Ga–F bonds of the slab opened; its class is unchecked against measurements; its own record has a doubt", "r²SCAN+rVV10": -2.43, "rev-vdW-DF2": -1.93, "RPBE-D3": -1.99, "HSE06-D3": -2.69, "ωB97M-V": -2.37}, {"member": "fluorinated wurtzite ZnO(0001), with 5.6 bridging F per nm²", "note": "0.9 per nm²; Ti bonded to the surface's O at 1.73 Å, with 1 Ti–Cl bond much stretched, with 2 Zn–O and 1 Zn–F bonds of the slab opened; its class is unchecked against measurements; its own record has a doubt", "r²SCAN+rVV10": -2.44, "rev-vdW-DF2": -1.88, "RPBE-D3": -1.65, "HSE06-D3": -2.51, "ωB97M-V": -2.47}], "agreement": {"margin": 0.05, "all methods": {"on_each_member's_sign": {"agree": 3, "disagree": 0}, "on_each_pair's_order": {"agree": 2, "disagree": 1}}, "rev-vdW-DF2 against r²SCAN+rVV10": {"on_each_member's_sign": {"agree": 3, "disagree": 0}, "on_each_pair's_order": {"agree": 2, "disagree": 0, "too_close_to_tell": 1}, "mean_difference": 0.537, "mean_absolute_difference_as_percent_of_the_mean_size": 20.9, "mean_absolute_difference_in_changes_between_members_as_percent_of_their_mean_size": 15.4}, "RPBE-D3 against r²SCAN+rVV10": {"on_each_member's_sign": {"agree": 3, "disagree": 0}, "on_each_pair's_order": {"agree": 2, "disagree": 0, "too_close_to_tell": 1}, "mean_difference": 0.583, "mean_absolute_difference_as_percent_of_the_mean_size": 22.8, "mean_absolute_difference_in_changes_between_members_as_percent_of_their_mean_size": 89.7}, "HSE06-D3 against r²SCAN+rVV10": {"on_each_member's_sign": {"agree": 3, "disagree": 0}, "on_each_pair's_order": {"agree": 2, "disagree": 0, "too_close_to_tell": 1}, "mean_difference": -0.173, "mean_absolute_difference_as_percent_of_the_mean_size": 6.8, "mean_absolute_difference_in_changes_between_members_as_percent_of_their_mean_size": 48.7}, "ωB97M-V against r²SCAN+rVV10": {"on_each_member's_sign": {"agree": 3, "disagree": 0}, "on_each_pair's_order": {"agree": 2, "disagree": 0, "too_close_to_tell": 1}, "mean_difference": 0.0567, "mean_absolute_difference_as_percent_of_the_mean_size": 3.0, "mean_absolute_difference_in_changes_between_members_as_percent_of_their_mean_size": 43.6}}}]}